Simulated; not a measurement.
{"reaction": "HN(CH3)2 + Si(OCH3)(OSiH3)3 → Si(OH)(OSiH3)3 + N(CH3)3", "site": "Si(OCH3)(OSiH3)3 stands for a methoxy group. The surface is silica.", "what": "Exchange. It breaks H–N and C–O, and makes H–O and C–N.", "about": "In area-selective deposition, unwanted growth often starts at a few sites or flaws of the surface that should stay bare. This is one first reaction at such a site, of a precursor, a fragment of one, an inhibitor, a co-reactant or a by-product. The second reactant is a small molecule that stands for one site of a surface, and its other groups only cap the bonds that would go on into the solid. It's free in the gas, so it lacks the solid's stiffness, crowding and neighbouring sites, and a cap that bends round and binds can set a value or a trend. Each molecule is taken as a monomer, though some dimerise, as many of Al's do. The entropies and rates are those of two free molecules, so they don't give a chance of sticking to a surface. The reaction was listed by rule, so the same pair may react faster in another way, and its molecules may never have been made. A complex may be held by a cap, and needn't be the lowest. Formulas show which atoms were joined at the start, and no multiple bonds.", "method": {"program": "PySCF 2.15.1, in Gaussian basis sets with density fitting. Elements beyond Kr have scalar-relativistic core potentials, and lighter ones no relativity.", "search": "The learned potential OrbMol-v2 searched each molecule's shapes, conformers and spins. It sought the path from random guesses with the bonds half made, and by drawing the free molecules together, and followed each saddle down on both sides. Isomers of one complex are taken to interconvert freely.", "structures": "The lowest few forms of each molecule and the lowest path's saddles were relaxed in ωB97X-D3(BJ), in def2-TZVP with def2-SVP on C and H. So were that path's intermediates, and the reactants' complex and the deepest one where the potential binds them by over 34 kJ/mol, in one whole spin. That functional also gave the harmonic vibrations (by finite differences), the dipoles, the Mayer bond orders and the Hirshfeld charges, whose free atoms are spherical, spin-restricted Hartree–Fock ones.", "energies": "Single points on those structures in def2-TZVPD, with no counterpoise correction. ωB97M-V is the main method, and each molecule has the spin that is lowest in it. Open shells are unrestricted, and so is a singlet saddle, pair's complex or molecule with a partly filled d shell, where ωB97X-D3(BJ) finds that lower. Those states were tested for stability only in that functional, from which the others start. The d⁰ molecules of Cr, Ru and Os were tested too, unless a doubt says otherwise, but are taken as open shells only where all four functionals prefer that by 8 kJ/mol or more, since exact exchange favours it. Other singlet molecules are restricted and untested. r²SCAN has no exact exchange, and usually puts barriers too low. Spin–orbit coupling is left out, but for the levels of free O, OH and halogen atoms, which are from separate first-order PBE0 runs in our DFT code.", "CCSD(T)": "On restricted Hartree–Fock orbitals with a frozen core, in def2-TZVPP, plus MP2's change on going to def2-QZVPP. It isn't extrapolated to a complete basis. Transition metals' outer s and p shells, and the d shells of Ga to Br and In to I, are correlated in these valence bases with no counterpoise correction, which overbinds their saddles and complexes (by up to 26 kJ/mol, or 39%, in a few tests in MP2).", "thermal_terms": "Ideal gases at 1 bar, of rigid rotors with unscaled harmonic vibrations, each in one conformer. The entropy of modes under about 100 cm⁻¹ is damped by Grimme's formula. All the methods share these terms.", "rates": "Transition-state theory from the free reactants over each saddle, with Eckart's tunnelling. That is in series with their meeting, as hard spheres 5 Å across, and with the products' parting, by detailed balance with such a meeting (or for a single product, with its falling apart at kT/h). They're forward rates, in the limit of high pressure, with any complex in a steady state. An error of 10 kJ/mol changes one eightfold at 300 °C. The shared entropies' error can be tenfold too, and isn't in the spread."}, "known_errors": ["Against measurements on small molecules, ωB97M-V missed three of our five marks. Its reaction enthalpies are off by 7 kJ/mol on average (8%) in 27 cases with no transition metal, which passed, and by 20 (24%) in 14 with one, which missed. Its 16 rates of abstraction are off threefold on average, which passed. Its 12 other rates are off twentyfold, and their changes between like cases by 106%, which missed. The worst are its only two of transition metals: Ti(NMe2)4 with NH3 is ten million times too slow, for no known reason, and Fe(CO)4 with H2, which changes spin, 20,000 times too fast. Its 20 activation energies are off by 7 kJ/mol (42%), which missed. In that order CCSD(T), which lacks that Ti case, is off by 6%, 16%, elevenfold, eightfold and 21%. Four more cases have no calculated rate. Nearly all the rates are of silanes and germanes, and none is of Mo, W, Ru, Rh or Ir, nor of an exchange between centres, a silylation, an addition to an oxo or a transfer of O.", "In 47 random cases with a rate, most of them small, a separate search from other random starts gave one over ten times higher in 1 (2%), by 300,000 times, and over ten times lower in 2.", "DFT refines only the potential's lowest saddle for a stage, unless that fails. ", "No site's model was checked against a measurement on a surface. So a small difference between two sites may be chance."], "molecules": {"HN(CH3)2": {"spin": "singlet", "reacting_bonds": ["H–N 1.01 Å, order 0.98"], "dipole_D": 1.07, "symmetry_number": 1}, "Si(OCH3)(OSiH3)3": {"spin": "singlet", "reacting_bonds": ["C–O 1.42 Å, order 0.87"], "charges_e": ["C -0.02"], "dipole_D": 1.13, "symmetry_number": 1}, "Si(OH)(OSiH3)3": {"spin": "singlet", "reacting_bonds": ["H–O 0.96 Å, order 0.93"], "dipole_D": 0.85, "symmetry_number": 1}, "N(CH3)3": {"spin": "singlet", "reacting_bonds": ["C–N 1.45 Å, order 1.01"], "charges_e": ["C -0.07"], "dipole_D": 0.68, "symmetry_number": 3}}, "reaction_enthalpy_at_298_K_kJ_mol": {"ωB97M-V": -39.1, "PW6B95-D3(BJ)": -35.4, "PBE0-D3(BJ)": -38.9, "r²SCAN-D4": -39.6, "CCSD(T)": -43.2, "range": "7.8 kJ/mol, 20% of their mean size", "signs": "agree"}, "of_which_zero_point_kJ_mol": -1.9, "reaction_entropy_at_298_K_J_mol_K": -17.7, "ωB97M-V_reaction_free_energy_at_1_bar_kJ_mol": {"100 °C": -33.1, "200 °C": -32.3, "300 °C": -31.7, "400 °C": -31.3}, "paths": [{"whole_spin": "singlet", "tries": 224, "path": "The lowest found. A lower one may exist.", "stages": [{"saddle_between": "the reactants' complex and the products' complex, by descents on the potential, whose saddle is like this one", "imaginary_mode_cm-1": "683i", "enthalpy_over_the_free_reactants_at_298_K_kJ_mol": {"ωB97M-V": 251.1, "PW6B95-D3(BJ)": 249.3, "PBE0-D3(BJ)": 246.2, "r²SCAN-D4": 224.1, "range": "27.0 kJ/mol, 11% of their mean size", "signs": "agree"}, "of_which_zero_point_kJ_mol": 0.9, "entropy_at_298_K_J_mol_K": -183.2, "parting": ["H–N 1.01 Å, order 0.94", "C–O 2.00 Å, order 0.38"], "forming": ["H–O 1.90 Å, order 0.04", "C–N 2.09 Å, order 0.41"], "charge_on_the_first_reactants_atoms_e": 0.26, "structure_Å": "C 0.00 0.00 0.00; H -0.09 0.21 1.08; H -0.43 -1.00 -0.19; H 1.07 -0.02 -0.27; N -0.69 0.98 -0.81; H -0.18 1.82 -1.03; C -2.07 1.24 -0.43; H -2.48 2.04 -1.07; H -2.67 0.33 -0.57; H -2.15 1.55 0.63; C -0.65 0.29 -2.78; H -1.37 -0.41 -2.33; H -0.96 0.53 -3.80; H 0.38 -0.05 -2.72; O -0.25 2.25 -2.87; Si -1.24 3.22 -3.64; O -2.37 3.92 -2.66; Si -2.71 5.50 -2.39; H -1.52 6.22 -1.88; H -3.79 5.55 -1.37; H -3.19 6.17 -3.63; O -0.45 4.48 -4.35; Si 1.16 4.74 -4.52; H 1.81 4.92 -3.19; H 1.33 5.99 -5.31; H 1.82 3.62 -5.24; O -2.07 2.42 -4.81; Si -2.83 2.95 -6.16; H -3.61 4.19 -5.88; H -3.75 1.88 -6.62; H -1.85 3.24 -7.24"}], "lowest_complexes_found": [{"what": "the products' complex", "enthalpy_over_the_free_reactants_at_298_K_kJ_mol": {"ωB97M-V": -86.3, "PW6B95-D3(BJ)": -80.4, "PBE0-D3(BJ)": -90.7, "r²SCAN-D4": -91.0, "range": "10.6 kJ/mol, 12% of their mean size", "signs": "agree"}, "entropy_at_298_K_J_mol_K": -186.8, "parting": ["H–N 1.70 Å, order 0.12", "C–O 3.54 Å, order 0.00"], "forming": ["H–O 1.01 Å, order 0.85", "C–N 1.46 Å, order 0.98"], "charge_on_the_first_reactants_atoms_e": 0.22}, {"what": "the reactants' complex", "enthalpy_over_the_free_reactants_at_298_K_kJ_mol": {"ωB97M-V": -29.3, "PW6B95-D3(BJ)": -29.1, "PBE0-D3(BJ)": -27.3, "r²SCAN-D4": -26.1, "range": "3.2 kJ/mol, 11% of their mean size", "signs": "agree"}, "entropy_at_298_K_J_mol_K": -190.8, "parting": ["H–N 1.01 Å, order 0.95", "C–O 1.42 Å, order 0.87"], "forming": ["H–O 2.50 Å, order 0.00", "C–N 4.04 Å, order 0.00"], "charge_on_the_first_reactants_atoms_e": 0.1}]}], "rates": {"°C": [100, 200, 300, 400], "log10_rate_constant_cm3_per_molecule_and_s": {"ωB97M-V": [-51.0, -43.5, -38.5, -34.9], "PW6B95-D3(BJ)": [-50.8, -43.3, -38.3, -34.8], "PBE0-D3(BJ)": [-50.3, -42.9, -38.0, -34.6], "r²SCAN-D4": [-47.2, -40.5, -36.0, -32.8], "range": [3.8, 3.0, 2.5, 2.1]}, "ωB97M-V_log10_chance_per_collision": [-41.6, -34.1, -29.1, -25.6], "ωB97M-V_limited_at_300_°C_by": "a saddle", "ωB97M-V_tunnelling_factor_at_the_highest_saddle": [1.4, 1.2, 1.1, 1.1]}, "run_times": ["search over shapes, conformers and spins, with the learned potential OrbMol-v2, 4 runs (10 to 21 atoms): 18 to 102 s each on 4 vCPUs (AMD EPYC, Intel Xeon).", "ωB97X-D3(BJ) relaxations and vibrations, and single points in four functionals, in PySCF, 2 runs (10 to 13 atoms): 95 to 240 s each on 4 vCPUs (AMD EPYC, Intel Xeon).", "ωB97X-D3(BJ) relaxations and vibrations, and single points in four functionals, in PySCF, 2 runs (18 to 21 atoms): 841 to 1,387 s each on 16 vCPUs (AMD EPYC).", "search for a reaction's path, with the learned potential OrbMol-v2, 2 runs (31 atoms): 1,690 to 2,066 s each on 16 vCPUs (AMD EPYC).", "ωB97X-D3(BJ) saddle search and vibrations, and single points in four functionals, in PySCF (31 atoms): 2,354 s on 32 vCPUs (AMD EPYC).", "ωB97X-D3(BJ) relaxation of a complex, its vibrations, and single points in four functionals, in PySCF, 2 runs (31 atoms): 3,087 to 3,370 s each on 32 vCPUs (AMD EPYC).", "CCSD(T) in a triple-zeta basis, and MP2 in that and a quadruple-zeta one, in PySCF (10 atoms): 91 s on 4 vCPUs (AMD EPYC).", "CCSD(T) in a triple-zeta basis, and MP2 in that and a quadruple-zeta one, in PySCF, 2 runs (18 to 21 atoms): 2,773 to 4,379 s each on 32 vCPUs (AMD EPYC, Intel Xeon).", "CCSD(T) in a triple-zeta basis, and MP2 in that and a quadruple-zeta one, in PySCF (13 atoms): 209 s on 8 vCPUs (AMD EPYC)."]}